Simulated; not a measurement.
{"series": "Defects on a site of Zn in wurtzite ZnO, at the charge +2", "what_changes": "the guest", "about": "These values are gathered from the members' own records, and the series may have further members that aren't given here. A pair of members is compared in the methods that have both. The methods disagree on it if two put it in opposite orders, each by more than any stated margin, and it's otherwise too close to tell if one is within that margin. Signs are counted likewise. A percentage is null where the mean size is within the margin. Agreement between methods doesn't show that they're right.", "quantities": [{"quantity": "the relaxation volume with the Fermi level tied to the conduction band's edge, in Å³", "methods_and_checks": ["Plane-wave PAW DFT, from supercells' stresses, with each method on its own lattice. Against measurements, and as a share of their mean size, HSE06 missed the volumes of 12 dopants in Si, Ge, GaAs and diamond by 20% on average, the pressure shifts of 16 levels in Si, Ge, GaAs and InP by 19%, and the traceless dipoles of 6 defects in Si and diamond by 26%, with every clear sign right. Most of those levels' shifts are largely the band's own. No other host was checked, and so no oxide or nitride."], "members": [{"member": "Bi on a site of Zn", "HSE06": 22.5, "DD-r²SCAN": 21.7, "HSEsol": 21.2}, {"member": "Cr on a site of Zn", "HSE06": 10.8, "DD-r²SCAN": 10.3, "r²SCAN": 9.4}, {"member": "Ge on a site of Zn", "HSE06": 10.9, "DD-r²SCAN": 10.3, "r²SCAN": 9.8}, {"member": "Hf on a site of Zn", "HSE06": 17.5, "DD-r²SCAN": 16.8, "r²SCAN": 16.1}, {"member": "Ir on a site of Zn", "HSE06": 16.6, "DD-r²SCAN": 15.9, "r²SCAN": 15.1}, {"member": "Mn on a site of Zn", "HSE06": 10.9, "DD-r²SCAN": 10.2, "r²SCAN": 8.9}, {"member": "Mo on a site of Zn", "HSE06": 16.9, "DD-r²SCAN": 16.1, "r²SCAN": 15.4}, {"member": "Os on a site of Zn", "HSE06": 16.6, "DD-r²SCAN": 15.8, "r²SCAN": 15.2, "HSEsol": 15.7}, {"member": "Pb on a site of Zn", "HSE06": 20.4, "DD-r²SCAN": 19.6, "r²SCAN": 19.3}, {"member": "Pt on a site of Zn", "HSE06": 18.3, "DD-r²SCAN": 17.6, "r²SCAN": 16.8}, {"member": "Re on a site of Zn", "HSE06": 17.4, "DD-r²SCAN": 16.6, "HSEsol": 16.4}, {"member": "Rh on a site of Zn", "HSE06": 15.5, "DD-r²SCAN": 14.8, "r²SCAN": 14.0}, {"member": "Ru on a site of Zn", "HSE06": 15.4, "DD-r²SCAN": 14.5, "r²SCAN": 13.9, "HSEsol": 14.4}, {"member": "Si on a site of Zn", "HSE06": 6.5, "DD-r²SCAN": 6.0, "r²SCAN": 5.3}, {"member": "Sn on a site of Zn", "HSE06": 17.3, "DD-r²SCAN": 16.6, "r²SCAN": 16.2, "HSEsol": 16.4}, {"member": "Tc on a site of Zn", "HSE06": 16.0, "DD-r²SCAN": 15.2, "HSEsol": 15.0}, {"member": "Ti on a site of Zn", "HSE06": 12.8, "DD-r²SCAN": 12.4, "r²SCAN": 11.6}, {"member": "Zr on a site of Zn", "HSE06": 17.7, "DD-r²SCAN": 17.1, "r²SCAN": 16.5}, {"member": "vanadium on a site of Zn", "HSE06": 11.6, "DD-r²SCAN": 11.1, "r²SCAN": 10.2}], "agreement": {"margin": 0.7, "all methods": {"on_each_member's_sign": {"agree": 19, "disagree": 0}, "on_each_pair's_order": {"agree": 142, "disagree": 0, "too_close_to_tell": 29}}, "DD-r²SCAN against HSE06": {"on_each_member's_sign": {"agree": 19, "disagree": 0}, "on_each_pair's_order": {"agree": 145, "disagree": 0, "too_close_to_tell": 26}, "mean_difference": -0.684, "mean_absolute_difference_as_percent_of_the_mean_size": 4.5, "mean_absolute_difference_in_changes_between_members_as_percent_of_their_mean_size": 3.5}, "r²SCAN against HSE06": {"on_each_member's_sign": {"agree": 16, "disagree": 0}, "on_each_pair's_order": {"agree": 101, "disagree": 0, "too_close_to_tell": 19}, "mean_difference": -1.38, "mean_absolute_difference_as_percent_of_the_mean_size": 9.3, "mean_absolute_difference_in_changes_between_members_as_percent_of_their_mean_size": 5.8}, "HSEsol against HSE06": {"on_each_member's_sign": {"agree": 6, "disagree": 0}, "on_each_pair's_order": {"agree": 10, "disagree": 0, "too_close_to_tell": 5}, "mean_difference": -1.02, "mean_absolute_difference_as_percent_of_the_mean_size": 5.8, "mean_absolute_difference_in_changes_between_members_as_percent_of_their_mean_size": 5.7}}}]}